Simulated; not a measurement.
{"material": "Fm-3m KBr(110) on P-4m2 Ga₂AsP(100) [zincblende (110)]", "family": "junctions of semiconductors and insulators", "design": {"substrate": "Ga2AsP", "film": "KBr", "fit": 1}, "method": "One abrupt interface between two stoichiometric slabs in vacuum, at 0 K, with the film strained to the substrate. Indices are on the axes of each space group's standard setting. Each crystal was relaxed beforehand in r²SCAN+rVV10 in VASP. The learned potential PET-MAD ranked its faces and endings, and with D3 chose the arrangement, and but for magnetic metals and some other magnets set the film's thinning and inner displacements and each slab's far face, which DFT holds as they are. r²SCAN+rVV10 in our DFT code (PAW, 480 eV, dipole correction) relaxed up to 6 Å on each side of the interface, and the same atoms of each slab alone, for up to three pairs of endings. The values are those of the pair with the highest work of separation less the cost of its two cuts, which is the potential's less what the bare slabs gain in DFT. Band edges are those of the unstrained bulk crystals in HSE06, plus any spin–orbit shift from r²SCAN in VASP, lined up by the atoms' potentials in each slab's middle, and followed to the interface along any field there.", "check_against_measurements": {"summary": "The valence offsets were compared with published measurements on 103 pairs, whatever face was measured, and the conduction offsets on 40, many of them derived from measured gaps. They were 0.91 and 0.93 eV off (root mean square). Half of the valence offsets were within 0.38 eV, but 19 missed by over 1 eV, and the worst by 3.9 eV. Sorted afterwards, those with a face that is said to be made neutral by a partly filled plane, or with a warning of a field, did no better than predicting no change, and those with a gap of over 6 eV were about 1.2 eV off. The work and the dipole are unchecked. About a fifth of the library was added after this comparison: most of its magnets, ordered alloys and semimetals, every crystal of over 24 atoms, and those with Pr, Nd or a noble gas.", "properties": {"valence offset": {"bar": "missed, with a mean error in a change of 0.92 eV, against a bar of 0.35 and 1.76 for predicting no change", "least_change_taken_as_resolved": "0.95 eV"}, "conduction offset": {"bar": "missed, with a mean error in a change of 0.70 eV, against a bar of 0.35 and 1.42 for predicting no change", "least_change_taken_as_resolved": "0.95 eV"}}}, "known_limit": "Our DFT code often warns that a k-mesh, which is shifted off Γ, lacks the crystal's symmetry. For 107 bulk crystals with that warning, the HSE06 gaps were within 0.1 eV of VASP's. Its effect on the slabs is untested.", "warnings": ["Under this face, Ga₂AsP's ordered cell has planes with unlike shares of As and P, where a random alloy's are alike. So its bare levels and the values belong to this ordering and ending, and needn't be the alloy's.", "Ga₂AsP is a small ordered cell, which stands for a crystal whose mixed atoms are usually disordered. Its gap and band edges may differ from a random one's by a few tenths of an eV.", "Nothing tests how far the two crystals would react in time, or whether this interface could be grown. Other faces, endings or oxygen contents can give very different values."], "substrate": {"formula": "Ga2AsP", "space_group": "P-4m2", "lattice_lengths_A": [3.912, 3.912, 5.561], "face": "(100)", "cells_in_the_ending": 1, "outer_planes_before_relaxing": "GaP, GaAs at 2.0 Å", "on_the_relaxed_bare_face": "each element's outermost atom lies at a depth of 0.0 Å for P, 0.5 Å for Ga and 2.1 Å for As", "hse06_gap_eV": 1.76, "r2scan_rvv10_gap_without_spin_orbit_coupling_eV": 1.45, "spin_orbit_coupling_included": true, "bare_ionisation_energy_eV": 5.4, "bare_electron_affinity_eV": 3.64}, "film": {"formula": "KBr", "space_group": "Fm-3m", "lattice_lengths_A": [6.545, 6.545, 6.545], "face": "(110)", "cells_in_the_ending": 1, "outer_planes_before_relaxing": "KBr, KBr at 2.3 Å", "on_the_relaxed_bare_face": "each element's outermost atom lies at a depth of 0.0 Å for Br and 0.1 Å for K", "note": "The lattice lengths are the unstrained crystal's, and the bare levels the strained film's.", "hse06_gap_eV": 5.52, "r2scan_rvv10_gap_without_spin_orbit_coupling_eV": 5.05, "spin_orbit_coupling_included": true, "bare_ionisation_energy_eV": 6.47, "bare_electron_affinity_eV": 0.95}, "fit": "3 cells of KBr(110) on 4 of Ga₂AsP(100), with [1-1-2] along [010], in 87.0 Å² and 144 atoms; the film is strained by −1.9% and −2.4% in the plane and +1.7% along its normal", "values": {"valence_offset_eV": -2.16, "conduction_offset_eV": 1.6, "work_of_separation_J_per_m2": 0.26, "shortest_distance_across_A": 2.57, "interface_dipole_eV": -1.09, "alignment": "straddling (type I), with the lower conduction edge in Ga₂AsP and the higher valence edge in Ga₂AsP"}, "standard_errors": {}, "definitions": {"valence_offset_eV": "The film's valence edge less the substrate's.", "conduction_offset_eV": "The film's conduction edge less the substrate's.", "work_of_separation_J_per_m2": "The energy to part the interface into two relaxed slabs, with the film still strained.", "shortest_distance_across_A": "The shortest distance between an atom of the substrate and one of the film.", "interface_dipole_eV": "How far joining raises the film's levels against the substrate's, from where a common vacuum level puts them."}, "search": ["the learned potential PET-MAD, with D3's dispersion, relaxed 32 placings of 2 pairs of endings, and has a work of separation of 0.27 J/m² for this one", "Ga₂AsP ends, before relaxing and in one cell of its face, in GaP, GaAs at 2.0 Å", "KBr ends, before relaxing and in one cell of its face, in KBr, KBr at 2.3 Å", "Ga₂AsP's indices are on its ordered cell's axes, and its (100) is the (110) face of its parent zincblende"], "other_endings": ["in the same DFT with Ga₂AsP ending in GaAs, GaP at 2.0 Å, which ranks 0.04 J/m² behind: valence offset −2.34 eV, conduction offset +1.41 eV, dipole −1.26 eV and work of separation 0.22 J/m², with a bare ionisation energy of 5.38 eV for Ga₂AsP and Br–Ga nearest across (its joined cell's furthest atom, of Br, moved 1.27 Å; less sure, for a rearranged joined cell and the start of a reaction or of mixing)"], "bonding": "shortest distance across 2.57 Å (Br–Ga, the film's atom first); contacts within 1.17 times their covalent radii and 0.7 Å of both atoms' shortest: Br–Ga 1.1 per nm² at 2.57 Å, K–P 4.6 per nm² at 3.30–3.52 Å, K–Ga 2.3 per nm² at 3.72 Å", "structure": {"cell_A": [[7.824, 0.0, 0.0], [0.0, 11.122, 0.0], [0.0, 0.0, 56.0]], "symbols": "Ga As Ga P Ga As Ga P Ga As Ga P Ga As Ga P Ga As Ga P Ga As Ga P Ga As Ga P Ga As Ga P Ga As Ga P Ga As Ga P Ga As Ga P Ga As Ga P Ga As Ga P Ga As Ga P Ga As Ga P Ga As Ga P Ga As Ga P Ga As Ga P Ga As Ga P Ga As Ga P Ga As Ga P Ga As Ga P Ga As Ga P Ga As Ga P K Br K Br K Br K Br K Br K Br K Br K Br K Br K Br K Br K Br K Br K Br K Br K Br K Br K Br K Br K Br K Br K Br K Br K Br", "substrate_atoms": 96, "positions_from_the_learned_potential_A": [[1.96, 4.55, 8.12], [0.0, 0.17, 7.39], [0.01, 1.43, 9.51], [1.96, 2.78, 9.66], [1.96, 4.15, 11.61], [0.0, 0.04, 11.55], [0.0, 1.44, 13.54], [1.96, 2.78, 13.54], [1.96, 4.12, 15.49], [0.0, 0.0, 15.49], [0.0, 1.44, 17.45], [1.96, 2.78, 17.45], [1.96, 4.12, 19.4], [0.0, 0.0, 19.4], [0.0, 1.44, 21.36], [1.96, 2.78, 21.36], [1.96, 4.12, 23.32], [0.0, 0.0, 23.32], [7.82, 1.42, 25.31], [1.96, 2.78, 25.27], [1.96, 4.05, 27.29], [7.8, 0.06, 27.35], [7.72, 1.72, 29.19], [1.96, 2.88, 29.35], [1.96, 10.11, 8.12], [0.0, 5.73, 7.39], [0.01, 7.0, 9.51], [1.96, 8.34, 9.66], [1.96, 9.71, 11.61], [0.0, 5.6, 11.55], [0.0, 7.0, 13.54], [1.96, 8.34, 13.54], [1.96, 9.68, 15.49], [0.0, 5.56, 15.49], [0.0, 7.0, 17.45], [1.96, 8.34, 17.45], [1.96, 9.68, 19.4], [0.0, 5.56, 19.4], [0.0, 7.0, 21.36], [1.96, 8.34, 21.36], [1.96, 9.68, 23.32], [0.0, 5.56, 23.32], [0.0, 7.0, 25.25], [1.93, 8.37, 25.28], [1.91, 9.71, 27.27], [0.01, 5.5, 27.19], [0.01, 7.32, 28.71], [1.94, 8.46, 29.3], [5.87, 4.55, 8.12], [3.91, 0.17, 7.39], [3.92, 1.43, 9.51], [5.87, 2.78, 9.66], [5.87, 4.15, 11.61], [3.92, 0.04, 11.55], [3.91, 1.44, 13.54], [5.87, 2.78, 13.54], [5.87, 4.12, 15.49], [3.91, 0.0, 15.49], [3.91, 1.44, 17.45], [5.87, 2.78, 17.45], [5.87, 4.12, 19.4], [3.91, 0.0, 19.4], [3.91, 1.44, 21.36], [5.87, 2.78, 21.36], [5.87, 4.12, 23.32], [3.91, 0.0, 23.32], [3.91, 1.43, 25.26], [5.86, 2.78, 25.25], [5.83, 4.13, 27.2], [3.93, 11.06, 27.21], [3.88, 1.77, 28.73], [5.77, 3.02, 29.24], [5.87, 10.11, 8.12], [3.91, 5.73, 7.39], [3.92, 7.0, 9.51], [5.87, 8.34, 9.66], [5.87, 9.71, 11.61], [3.92, 5.6, 11.55], [3.91, 7.0, 13.54], [5.87, 8.34, 13.54], [5.87, 9.68, 15.49], [3.91, 5.56, 15.49], [3.91, 7.0, 17.45], [5.87, 8.34, 17.45], [5.87, 9.68, 19.4], [3.91, 5.56, 19.4], [3.91, 7.0, 21.36], [5.87, 8.34, 21.36], [5.87, 9.68, 23.32], [3.91, 5.56, 23.32], [3.89, 7.02, 25.26], [5.87, 8.34, 25.26], [5.92, 9.67, 27.25], [3.87, 5.56, 27.21], [3.93, 7.35, 28.8], [5.91, 8.47, 29.31], [5.63, 10.57, 48.55], [3.02, 1.31, 48.61], [4.32, 3.16, 46.32], [4.32, 8.72, 46.28], [5.62, 10.57, 43.93], [3.01, 1.31, 43.93], [1.71, 10.57, 41.57], [6.92, 1.31, 41.57], [5.62, 10.57, 39.22], [3.01, 1.31, 39.22], [1.71, 10.57, 36.86], [4.32, 8.72, 36.86], [5.68, 10.62, 34.49], [3.05, 1.32, 34.38], [1.91, 10.28, 32.11], [4.37, 8.61, 32.55], [0.41, 3.15, 48.55], [5.63, 5.01, 48.61], [6.93, 6.87, 46.32], [6.93, 1.3, 46.28], [0.4, 3.16, 43.93], [5.62, 5.01, 43.93], [4.32, 3.16, 41.57], [1.71, 5.01, 41.57], [0.4, 3.16, 39.22], [5.62, 5.01, 39.22], [4.32, 3.16, 36.86], [6.92, 1.31, 36.86], [0.41, 3.12, 34.35], [5.62, 4.94, 34.49], [4.12, 3.41, 32.07], [7.24, 0.91, 31.59], [3.02, 6.86, 48.55], [0.42, 8.72, 48.61], [1.72, 10.57, 46.32], [1.71, 5.01, 46.28], [3.01, 6.87, 43.93], [0.4, 8.72, 43.93], [6.92, 6.87, 41.57], [4.32, 8.72, 41.57], [3.01, 6.87, 39.22], [0.4, 8.72, 39.22], [6.92, 6.87, 36.86], [1.71, 5.01, 36.86], [2.99, 6.83, 34.63], [0.42, 8.77, 34.56], [6.91, 6.96, 32.28], [1.61, 5.24, 32.3]], "relaxed_positions_A": [[1.96, 4.55, 8.12], [0.0, 0.17, 7.39], [0.01, 1.43, 9.51], [1.96, 2.78, 9.66], [1.96, 4.15, 11.61], [0.0, 0.04, 11.55], [0.0, 1.44, 13.54], [1.96, 2.78, 13.54], [1.96, 4.12, 15.49], [0.0, 0.0, 15.49], [0.0, 1.44, 17.45], [1.96, 2.78, 17.45], [1.96, 4.12, 19.4], [0.0, 0.0, 19.4], [0.0, 1.44, 21.36], [1.96, 2.78, 21.36], [1.96, 4.12, 23.32], [0.0, 0.0, 23.32], [7.82, 1.43, 25.31], [1.96, 2.78, 25.28], [1.96, 4.05, 27.3], [7.8, 0.06, 27.34], [7.73, 1.72, 29.18], [1.96, 2.89, 29.36], [1.96, 10.11, 8.12], [0.0, 5.73, 7.39], [0.01, 7.0, 9.51], [1.96, 8.34, 9.66], [1.96, 9.71, 11.61], [0.0, 5.6, 11.55], [0.0, 7.0, 13.54], [1.96, 8.34, 13.54], [1.96, 9.68, 15.49], [0.0, 5.56, 15.49], [0.0, 7.0, 17.45], [1.96, 8.34, 17.45], [1.96, 9.68, 19.4], [0.0, 5.56, 19.4], [0.0, 7.0, 21.36], [1.96, 8.34, 21.36], [1.96, 9.68, 23.32], [0.0, 5.56, 23.32], [0.0, 7.0, 25.26], [1.94, 8.38, 25.28], [1.91, 9.7, 27.28], [0.01, 5.49, 27.19], [0.02, 7.32, 28.71], [1.94, 8.47, 29.31], [5.87, 4.55, 8.12], [3.91, 0.17, 7.39], [3.92, 1.43, 9.51], [5.87, 2.78, 9.66], [5.87, 4.15, 11.61], [3.92, 0.04, 11.55], [3.91, 1.44, 13.54], [5.87, 2.78, 13.54], [5.87, 4.12, 15.49], [3.91, 0.0, 15.49], [3.91, 1.44, 17.45], [5.87, 2.78, 17.45], [5.87, 4.12, 19.4], [3.91, 0.0, 19.4], [3.91, 1.44, 21.36], [5.87, 2.78, 21.36], [5.87, 4.12, 23.32], [3.91, 0.0, 23.32], [3.91, 1.43, 25.27], [5.86, 2.78, 25.26], [5.82, 4.14, 27.2], [3.93, 11.06, 27.22], [3.89, 1.78, 28.74], [5.78, 3.02, 29.25], [5.87, 10.11, 8.12], [3.91, 5.73, 7.39], [3.92, 7.0, 9.51], [5.87, 8.34, 9.66], [5.87, 9.71, 11.61], [3.92, 5.6, 11.55], [3.91, 7.0, 13.54], [5.87, 8.34, 13.54], [5.87, 9.68, 15.49], [3.91, 5.56, 15.49], [3.91, 7.0, 17.45], [5.87, 8.34, 17.45], [5.87, 9.68, 19.4], [3.91, 5.56, 19.4], [3.91, 7.0, 21.36], [5.87, 8.34, 21.36], [5.87, 9.68, 23.32], [3.91, 5.56, 23.32], [3.89, 7.02, 25.26], [5.87, 8.34, 25.27], [5.92, 9.66, 27.25], [3.87, 5.57, 27.22], [3.93, 7.36, 28.82], [5.92, 8.47, 29.31], [5.65, 10.56, 48.55], [3.05, 1.3, 48.61], [4.35, 3.16, 46.32], [4.35, 8.71, 46.28], [5.64, 10.57, 43.92], [3.03, 1.3, 43.92], [1.73, 10.57, 41.57], [6.95, 1.3, 41.57], [5.64, 10.57, 39.22], [3.03, 1.3, 39.22], [1.73, 10.57, 36.86], [4.34, 8.72, 36.86], [5.68, 10.61, 34.51], [3.06, 1.32, 34.37], [1.93, 10.31, 32.12], [4.38, 8.61, 32.52], [0.43, 3.15, 48.55], [5.66, 5.01, 48.61], [6.95, 6.86, 46.32], [6.95, 1.3, 46.28], [0.43, 3.16, 43.92], [5.64, 5.01, 43.92], [4.34, 3.16, 41.57], [1.73, 5.01, 41.57], [0.43, 3.16, 39.22], [5.64, 5.01, 39.22], [4.34, 3.16, 36.86], [6.95, 1.3, 36.86], [0.43, 3.13, 34.37], [5.63, 4.94, 34.49], [4.13, 3.39, 32.08], [7.23, 0.9, 31.57], [3.04, 6.86, 48.55], [0.44, 8.72, 48.61], [1.74, 10.57, 46.32], [1.74, 5.01, 46.28], [3.03, 6.86, 43.92], [0.43, 8.72, 43.92], [6.95, 6.86, 41.57], [4.34, 8.72, 41.57], [3.03, 6.86, 39.22], [0.43, 8.72, 39.22], [6.95, 6.86, 36.86], [1.73, 5.01, 36.86], [3.0, 6.83, 34.62], [0.43, 8.78, 34.56], [6.92, 6.96, 32.29], [1.62, 5.23, 32.29]], "largest_force_eV_per_A": 0.017}, "run_times": ["structure search with the learned potential PET-MAD and D3 (144 atoms): 278 s on 16 vCPUs (AMD EPYC).", "r²SCAN+rVV10 potentials and edges of a bulk crystal in our DFT code, 2 runs (2 to 4 atoms): 4 to 7 s each on 16 vCPUs (AMD EPYC, Intel Xeon).", "HSE06 band edges of a bulk crystal in our DFT code, 2 runs (2 to 4 atoms): 6 to 13 s each on 16 vCPUs (AMD EPYC, Intel Xeon).", "r²SCAN+rVV10 relaxation of a slab in our DFT code, 5 runs (48 to 144 atoms): 27 to 735 s each on 16 vCPUs (AMD EPYC, Intel Xeon).", "r²SCAN+rVV10 single point of a slab in our DFT code, 5 runs (48 to 144 atoms): 11 to 144 s each on 16 vCPUs (AMD EPYC)."]}